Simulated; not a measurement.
{"material": "P4₂/mnm TiO₂(100) on F-43m GaN(100)", "family": "junctions of semiconductors and insulators", "design": {"substrate": "GaN F-43m", "film": "TiO2", "fit": 1}, "method": "One abrupt interface between two stoichiometric slabs in vacuum, at 0 K, with the film strained to the substrate. Each crystal was relaxed beforehand in r²SCAN+rVV10 in VASP. The learned potential PET-MAD ranked its faces and endings, and with D3 chose the arrangement, and but for a ferromagnet set the film's thinning and inner displacements and each slab's far face, which DFT holds as they are. r²SCAN+rVV10 in our DFT code (PAW, 480 eV, dipole correction) relaxed up to 6 Å on each side of the interface, and the same atoms of each slab alone, for up to three pairs of endings. The values are those of the pair with the highest work of separation less what its two cuts cost in the potential. Band edges are those of the unstrained bulk crystals in HSE06, plus any spin–orbit shift from r²SCAN in VASP, lined up by the atoms' potentials in each slab's middle, and followed to the interface along any field there.", "check_against_measurements": {"summary": "The valence offsets were compared with published measurements on 103 pairs, whatever face was measured, and the conduction offsets on 40, many of them derived from measured gaps. They were 0.91 and 0.93 eV off (root mean square). Half of the valence offsets were within 0.38 eV, but 19 missed by over 1 eV, and the worst by 3.9 eV. Sorted afterwards, those with a face that is said to be made neutral by a partly filled plane, or with a warning of a field, did no better than predicting no change, and those with a gap of over 6 eV were about 1.2 eV off. The work and the dipole are unchecked. About a fifth of the library was added after this comparison: most of its magnets, ordered alloys and semimetals, every crystal of over 24 atoms, and those with Pr, Nd or a noble gas.", "properties": {"valence offset": {"bar": "missed, with a mean error in a change of 0.92 eV, against a bar of 0.35 and 1.76 for predicting no change", "least_change_taken_as_resolved": "0.95 eV"}, "conduction offset": {"bar": "missed, with a mean error in a change of 0.70 eV, against a bar of 0.35 and 1.42 for predicting no change", "least_change_taken_as_resolved": "0.95 eV"}}}, "known_limit": "Our DFT code often warns that a k-mesh, which is shifted off Γ, lacks the crystal's symmetry. For 107 bulk crystals with that warning, the HSE06 gaps were within 0.1 eV of VASP's. Its effect on the slabs is untested.", "warnings": ["Nothing tests whether the two crystals would react, or whether this interface could be grown. Other faces, endings or oxygen contents can give very different values."], "caution": "Some of these results are doubtful; see the notes after them.", "substrate": {"formula": "GaN", "space_group": "F-43m", "lattice_lengths_A": [4.497, 4.497, 4.497], "face": "(100)", "cells_in_the_ending": 2, "outer_planes_before_relaxing": "N, Ga₂ at 1.1 Å, N₂ at 2.2 Å", "hse06_gap_eV": 3.0, "spin_orbit_coupling_included": true, "bare_ionisation_energy_eV": 9.23, "bare_electron_affinity_eV": 6.23}, "film": {"formula": "TiO2", "space_group": "P4_2/mnm", "lattice_lengths_A": [4.587, 4.587, 2.957], "face": "(100)", "cells_in_the_ending": 1, "outer_planes_before_relaxing": "O, Ti at 0.9 Å, O at 1.8 Å, O at 2.3 Å", "hse06_gap_eV": 3.37, "spin_orbit_coupling_included": false, "bare_ionisation_energy_eV": 8.29, "bare_electron_affinity_eV": 4.92}, "fit": "3 cells of TiO₂(100) on 4 of GaN(100), with [010] along [001], in 40.4 Å² and 144 atoms; the film is strained by +1.4% and −2.0% in the plane and +0.6% along its normal", "values": {"valence_offset_eV": -0.24, "conduction_offset_eV": 0.13, "work_of_separation_J_per_m2": 3.31, "shortest_distance_across_A": 1.8, "interface_dipole_eV": -1.18, "alignment": "between types I and II, as the two conduction edges are nearly level"}, "standard_errors": {}, "definitions": {"valence_offset_eV": "The film's valence edge less the substrate's.", "conduction_offset_eV": "The film's conduction edge less the substrate's.", "work_of_separation_J_per_m2": "The energy to part the interface into two relaxed slabs, with the film still strained.", "shortest_distance_across_A": "The shortest distance between an atom of the substrate and one of the film.", "interface_dipole_eV": "How far joining raises the film's levels against the substrate's, from where a common vacuum level puts them."}, "search": ["the learned potential PET-MAD, with D3's dispersion, relaxed 32 placings of 2 pairs of endings, and has a work of separation of 3.19 J/m² for this one", "GaN(100) is made neutral by a partly filled outer plane, and ends, before relaxing and in 2 cells of its face, in N, Ga₂ at 1.1 Å, N₂ at 2.2 Å", "TiO₂ ends, before relaxing and in one cell of its face, in O, Ti at 0.9 Å, O at 1.8 Å, O at 2.3 Å"], "other_endings": [], "bonding": "shortest distance across 1.80 Å (Ti–N, the film's atom first); contacts within 1.17 times their covalent radii and 0.7 Å of both atoms' shortest: Ti–N 4.9 per nm² at 1.80–1.81 Å, O–Ga 9.9 per nm² at 1.87–1.92 Å", "structure": {"cell_A": [[3.18, 3.18, 0.0], [-6.359, 6.359, 0.0], [0.0, 0.0, 51.84]], "symbols": "N Ga Ga N N Ga Ga N N Ga Ga N N Ga Ga N N Ga Ga N N Ga Ga N N Ga Ga N N Ga Ga N N Ga Ga N N Ga Ga N N Ga Ga N N Ga Ga N N Ga Ga N N Ga Ga N N Ga Ga N N Ga Ga N N Ga Ga N N Ga Ga N O Ti O O Ti O O Ti O O Ti O O Ti O O Ti O O Ti O O Ti O O Ti O O Ti O O Ti O O Ti O O Ti O O Ti O O Ti O O Ti O O Ti O O Ti O O Ti O O Ti O O Ti O O Ti O O Ti O O Ti O", "substrate_atoms": 72, "positions_from_the_learned_potential_A": [[-0.06, 1.59, 6.51], [-3.17, 3.44, 7.72], [0.01, 2.92, 7.72], [1.59, 3.18, 8.83], [-1.59, 3.18, 8.83], [-4.75, 7.95, 9.96], [1.57, 4.77, 9.96], [-0.0, 1.59, 11.07], [0.0, 4.77, 11.08], [3.18, 3.18, 12.2], [-0.0, 3.18, 12.2], [1.59, 3.18, 13.32], [-1.59, 3.18, 13.32], [-1.59, 4.77, 14.45], [-1.59, 1.59, 14.45], [-0.0, 1.59, 15.57], [-0.0, 4.77, 15.57], [-3.18, 3.18, 16.7], [0.0, 3.18, 16.7], [1.59, 3.18, 17.82], [-1.59, 3.18, 17.82], [1.59, 1.59, 18.94], [1.59, 4.77, 18.94], [0.0, 1.59, 20.07], [-0.0, 4.77, 20.07], [-3.16, 3.17, 21.18], [0.02, 3.17, 21.2], [1.59, 3.18, 22.36], [-1.57, 3.12, 22.31], [-1.57, 4.75, 23.34], [1.6, 4.75, 23.51], [-0.0, 1.6, 24.75], [-0.05, 4.75, 24.53], [-6.13, 6.26, 25.69], [-0.24, 3.28, 25.84], [-1.9, 3.29, 26.71], [-3.24, 4.77, 6.51], [0.01, 0.26, 7.72], [-3.17, 6.1, 7.72], [-1.59, 6.36, 8.83], [-4.77, 6.36, 8.83], [-1.57, 4.77, 9.96], [-1.61, 7.95, 9.96], [-3.18, 4.77, 11.07], [-3.18, 7.95, 11.08], [-0.0, 6.36, 12.2], [-3.18, 6.36, 12.2], [-1.59, 6.36, 13.32], [-4.77, 6.36, 13.32], [1.59, 1.59, 14.45], [-4.77, 4.77, 14.45], [-3.18, 4.77, 15.57], [-3.18, 7.95, 15.57], [-6.36, 6.36, 16.7], [-3.18, 6.36, 16.7], [-1.59, 6.36, 17.82], [-4.77, 6.36, 17.82], [-1.59, 4.77, 18.94], [-1.59, 7.95, 18.94], [-3.18, 4.77, 20.07], [-3.18, 7.95, 20.07], [3.16, 3.19, 21.19], [-3.19, 6.37, 21.18], [-1.58, 6.36, 22.26], [-4.79, 6.41, 22.3], [1.58, 1.6, 23.49], [-4.78, 4.79, 23.34], [-3.17, 4.8, 24.4], [-3.14, 7.92, 24.5], [-0.1, 6.43, 25.49], [-3.07, 6.32, 25.63], [-4.53, 6.03, 26.69], [-1.97, 3.66, 45.33], [-2.66, 5.09, 44.38], [-0.76, 4.87, 43.6], [-3.48, 4.27, 42.98], [0.02, 5.66, 42.12], [-1.61, 6.14, 41.24], [-2.14, 3.5, 40.7], [-2.6, 5.15, 39.8], [-0.92, 4.72, 38.9], [-3.57, 4.19, 38.39], [0.05, 5.68, 37.49], [-1.63, 6.11, 36.6], [-2.17, 3.46, 36.08], [-2.6, 5.15, 35.18], [-0.92, 4.72, 34.29], [-3.57, 4.19, 33.77], [0.05, 5.68, 32.88], [-1.63, 6.11, 31.96], [-2.2, 3.45, 31.42], [-2.46, 5.26, 30.39], [-0.88, 4.71, 29.64], [-3.52, 4.25, 28.95], [0.39, 5.8, 28.14], [-1.55, 6.42, 26.74], [-4.09, 5.78, 45.33], [-4.78, 7.21, 44.38], [-2.88, 6.99, 43.6], [-5.6, 6.39, 42.98], [-2.1, 7.78, 42.12], [-3.73, 8.26, 41.24], [-4.26, 5.62, 40.7], [-4.72, 7.27, 39.8], [-3.04, 6.84, 38.9], [-5.69, 6.31, 38.39], [-2.07, 7.8, 37.49], [-3.75, 8.23, 36.6], [-4.29, 5.58, 36.08], [-4.72, 7.27, 35.18], [-3.04, 6.84, 34.29], [-5.69, 6.31, 33.77], [-2.07, 7.8, 32.88], [-3.76, 8.22, 32.01], [-4.27, 5.54, 31.45], [-4.66, 7.15, 30.64], [-3.06, 6.85, 29.62], [-5.7, 6.36, 29.21], [-1.86, 8.14, 28.04], [-3.76, 8.61, 27.2], [0.15, 1.54, 45.33], [-0.54, 2.97, 44.38], [1.36, 2.75, 43.6], [-1.36, 2.15, 42.98], [2.14, 3.54, 42.12], [0.51, 4.02, 41.24], [-0.02, 1.38, 40.7], [-0.48, 3.03, 39.8], [1.2, 2.6, 38.9], [-1.45, 2.07, 38.39], [2.17, 3.56, 37.49], [0.49, 3.99, 36.6], [-0.05, 1.34, 36.08], [-0.48, 3.03, 35.18], [1.2, 2.6, 34.29], [-1.45, 2.07, 33.77], [2.17, 3.56, 32.88], [0.46, 3.99, 32.0], [-0.09, 1.34, 31.49], [-0.55, 3.04, 30.7], [1.18, 2.55, 29.79], [-1.32, 2.08, 29.13], [2.04, 3.42, 28.53], [0.65, 3.95, 27.34]], "relaxed_positions_A": [[-0.06, 1.59, 6.51], [-3.17, 3.44, 7.72], [0.01, 2.92, 7.72], [1.59, 3.18, 8.83], [-1.59, 3.18, 8.83], [-4.75, 7.95, 9.96], [1.57, 4.77, 9.96], [-0.0, 1.59, 11.07], [0.0, 4.77, 11.08], [3.18, 3.18, 12.2], [0.0, 3.18, 12.2], [1.59, 3.18, 13.32], [-1.59, 3.18, 13.32], [-1.59, 4.77, 14.45], [-1.59, 1.59, 14.45], [0.0, 1.59, 15.57], [0.0, 4.77, 15.57], [-3.18, 3.18, 16.7], [0.0, 3.18, 16.7], [1.59, 3.18, 17.82], [-1.59, 3.18, 17.82], [1.59, 1.59, 18.94], [1.59, 4.77, 18.94], [0.0, 1.59, 20.07], [0.0, 4.77, 20.07], [-3.16, 3.17, 21.18], [0.02, 3.17, 21.2], [1.59, 3.18, 22.36], [-1.57, 3.12, 22.31], [-1.57, 4.75, 23.34], [1.6, 4.75, 23.52], [0.0, 1.6, 24.75], [-0.05, 4.75, 24.53], [-6.12, 6.25, 25.7], [-0.24, 3.29, 25.84], [-1.9, 3.32, 26.72], [-3.24, 4.77, 6.51], [0.01, 0.26, 7.72], [-3.17, 6.1, 7.72], [-1.59, 6.36, 8.83], [-4.77, 6.36, 8.83], [-1.57, 4.77, 9.96], [-1.61, 7.95, 9.96], [-3.18, 4.77, 11.07], [-3.18, 7.95, 11.08], [0.0, 6.36, 12.2], [-3.18, 6.36, 12.2], [-1.59, 6.36, 13.32], [-4.77, 6.36, 13.32], [1.59, 1.59, 14.45], [-4.77, 4.77, 14.45], [-3.18, 4.77, 15.57], [-3.18, 7.95, 15.57], [-6.36, 6.36, 16.7], [-3.18, 6.36, 16.7], [-1.59, 6.36, 17.82], [-4.77, 6.36, 17.82], [-1.59, 4.77, 18.94], [-1.59, 7.95, 18.94], [-3.18, 4.77, 20.07], [-3.18, 7.95, 20.07], [3.16, 3.19, 21.19], [-3.19, 6.37, 21.18], [-1.58, 6.36, 22.26], [-4.79, 6.41, 22.3], [1.58, 1.6, 23.5], [-4.78, 4.79, 23.34], [-3.17, 4.8, 24.4], [-3.14, 7.92, 24.51], [-0.1, 6.43, 25.49], [-3.07, 6.31, 25.63], [-4.52, 6.03, 26.7], [-1.97, 3.67, 45.33], [-2.66, 5.09, 44.39], [-0.76, 4.88, 43.6], [-3.48, 4.27, 42.99], [0.02, 5.66, 42.12], [-1.61, 6.15, 41.24], [-2.13, 3.5, 40.7], [-2.6, 5.15, 39.8], [-0.92, 4.72, 38.91], [-3.57, 4.19, 38.39], [0.05, 5.68, 37.49], [-1.63, 6.12, 36.6], [-2.16, 3.47, 36.08], [-2.6, 5.15, 35.19], [-0.92, 4.72, 34.29], [-3.57, 4.19, 33.77], [0.05, 5.68, 32.88], [-1.64, 6.11, 31.97], [-2.21, 3.45, 31.42], [-2.5, 5.27, 30.4], [-0.88, 4.71, 29.65], [-3.53, 4.25, 28.96], [0.39, 5.81, 28.13], [-1.55, 6.42, 26.75], [-4.09, 5.79, 45.33], [-4.78, 7.21, 44.39], [-2.88, 7.0, 43.6], [-5.6, 6.39, 42.99], [-2.1, 7.78, 42.12], [-3.73, 8.27, 41.24], [-4.25, 5.62, 40.7], [-4.72, 7.27, 39.8], [-3.04, 6.84, 38.91], [-5.68, 6.31, 38.39], [-2.07, 7.8, 37.49], [-3.75, 8.23, 36.6], [-4.28, 5.59, 36.08], [-4.72, 7.27, 35.19], [-3.04, 6.84, 34.29], [-5.68, 6.31, 33.77], [-2.07, 7.8, 32.88], [-3.76, 8.21, 32.01], [-4.27, 5.54, 31.45], [-4.7, 7.16, 30.65], [-3.07, 6.86, 29.62], [-5.7, 6.36, 29.21], [-1.86, 8.13, 28.03], [-3.76, 8.61, 27.21], [0.15, 1.55, 45.33], [-0.54, 2.97, 44.39], [1.36, 2.76, 43.6], [-1.36, 2.15, 42.99], [2.14, 3.54, 42.12], [0.51, 4.03, 41.24], [-0.01, 1.38, 40.7], [-0.48, 3.03, 39.8], [1.2, 2.6, 38.91], [-1.45, 2.07, 38.39], [2.17, 3.56, 37.49], [0.49, 4.0, 36.6], [-0.04, 1.35, 36.08], [-0.48, 3.03, 35.19], [1.2, 2.6, 34.29], [-1.45, 2.07, 33.77], [2.17, 3.56, 32.88], [0.45, 3.99, 32.01], [-0.09, 1.33, 31.49], [-0.56, 3.08, 30.68], [1.19, 2.57, 29.8], [-1.33, 2.08, 29.13], [2.05, 3.43, 28.54], [0.65, 3.95, 27.35]], "largest_force_eV_per_A": 0.057}, "notes_on_the_results": {"warnings": ["Alone, the slab of GaN has states deep in its gap, as a face that isn't fully reconstructed does. Its bare levels, the dipole and the work may therefore be far from a real surface's."]}, "run_times": ["structure search with the learned potential PET-MAD and D3 (144 atoms): 292 s on 16 vCPUs (AMD EPYC).", "r²SCAN+rVV10 potentials and edges of a bulk crystal in our DFT code, 2 runs (2 to 6 atoms): 4 to 6 s each on 16 vCPUs (AMD EPYC).", "HSE06 band edges of a bulk crystal in our DFT code, 2 runs (2 to 6 atoms): 4 to 6 s each on 16 vCPUs (AMD EPYC).", "r²SCAN+rVV10 relaxation of a slab in our DFT code, 3 runs (72 to 144 atoms): 32 to 144 s each on 16 vCPUs (AMD EPYC).", "r²SCAN+rVV10 single point of a slab in our DFT code, 3 runs (72 to 144 atoms): 62 to 735 s each on 16 vCPUs (AMD EPYC, Intel Xeon)."]}